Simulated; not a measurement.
{"material": "P-6m2 MoP(10-11) on P2₁/c As₂S₃(010)", "family": "metals on semiconductors and insulators", "design": {"substrate": "As2S3", "film": "MoP", "fit": 1}, "method": "One abrupt interface between two stoichiometric slabs in vacuum, at 0 K, with the film strained to the substrate. Indices are on the axes of each space group's standard setting. Each crystal was relaxed beforehand in r²SCAN+rVV10 in VASP. The learned potential PET-MAD ranked its faces and endings, and with D3 chose the arrangement, and but for magnetic metals and some other magnets set the film's thinning and inner displacements and each slab's far face, which DFT holds as they are. r²SCAN+rVV10 in our DFT code (PAW, 480 eV, dipole correction) relaxed up to 6 Å on each side of the interface, and the same atoms of each slab alone, for up to three pairs of endings. The values are those of the pair with the highest work of separation less the cost of its two cuts, which is the potential's less what the bare slabs gain in DFT. Band edges are those of the unstrained bulk crystals in HSE06, plus any spin–orbit shift from r²SCAN in VASP, lined up by the atoms' potentials in each slab's middle, and followed to the interface along any field there.", "check_against_measurements": {"summary": "The barriers were compared with published measurements on 249 pairs, whatever face was measured and with a pair's two barriers related by its measured gap, and were 0.45 eV off for electrons and 0.53 for holes (root mean square), with the largest misses on wide gaps. Their differences between two substrates under one metal beat predicting none, though for electrons only narrowly without the gaps of over 5 eV, but those between two metals on one substrate didn't: they were 0.44 eV off against 0.38, though 70% of those measured at 0.2 eV or more had the right sign. The works were compared with those of 62 pairs, mostly from liquid drops on ceramics or glass and then raised by 28% (the median by which the solid metals' calculated surface energies exceed their liquids' measured surface tensions), and were 0.76 J/m² too high on average, most of all on nitrides, SiC and diamond, and their differences were worse than predicting none (1.04 against 0.54 J/m²). The dipole is unchecked. Where two metals' barriers were calculated to differ by 0.65 eV or more, the measured difference was typically a third of that, so a ranking of metals is the calculation's, and may not hold in real contacts. The 25 electron barriers that were calculated at 0.6 eV or less, with 1.5 eV or more for holes, were 0.5 eV too low on average. About a fifth of the library was added after this comparison: most of its magnets, ordered alloys and semimetals, every crystal of over 24 atoms, and those with Pr, Nd or a noble gas. Eleven electron barriers with those metals, seven of them Cr's, were then 0.77 eV off, or 0.43 without Cr on BN, which was 2.2 eV too low. Three more were stopped unfinished.", "properties": {"electron barrier": {"bar": "missed, with an error in a change of substrate of 0.63 eV, against a bar of 0.40 and 1.31 for predicting no change", "least_change_taken_as_resolved": "0.65 eV"}, "hole barrier": {"bar": "missed, with an error in a change of substrate of 0.80 eV, against a bar of 0.40 and 1.71 for predicting no change", "least_change_taken_as_resolved": "0.8 eV"}}, "failed": {"a barrier's change between two metals on one substrate": "an error of 0.44 eV, against a bar of 0.40 and 0.38 for predicting no change", "work of separation": "an error in a change of 1.04 J/m², against a bar of 0.45 and 0.54 for predicting no change"}}, "known_limit": "Against measurements of liquid metals on crystals with a gap, this method's works of separation did worse than predicting no change. They are those of ideal, clean faces, and can be many times the measured ones, above all on diamond, SiC and nitrides.", "warnings": ["Nothing tests how far the two crystals would react in time, or whether this interface could be grown. Other faces, endings or oxygen contents can give very different values."], "caution": "Some of these results are doubtful; see the notes after them.", "substrate": {"formula": "As2S3", "space_group": "P2_1/c", "lattice_lengths_A": [4.258, 9.609, 12.206], "face": "(010)", "cells_in_the_ending": 1, "outer_planes_before_relaxing": "S₂, As₂S at 0.9 Å, As₂S at 2.0 Å, S₂ at 2.7 Å", "on_the_relaxed_bare_face": "each element's outermost atom lies at a depth of 0.0 Å for S and 0.7 Å for As", "hse06_gap_eV": 2.7, "r2scan_rvv10_gap_without_spin_orbit_coupling_eV": 2.06, "spin_orbit_coupling_included": true, "bare_ionisation_energy_eV": 6.29, "bare_electron_affinity_eV": 3.59}, "film": {"formula": "MoP", "space_group": "P-6m2", "lattice_lengths_A": [3.229, 3.229, 3.18], "face": "(10-11)", "cells_in_the_ending": 1, "outer_planes_before_relaxing": "Mo, P at 0.4 Å, Mo at 2.1 Å, P at 2.5 Å", "on_the_relaxed_bare_face": "each element's outermost atom lies at a depth of 0.0 Å for Mo and 0.0 Å for P", "note": "The lattice lengths are the unstrained crystal's, and the bare levels the strained film's.", "bare_work_function_eV": 4.3}, "fit": "7 cells of MoP(10-11) on 2 of As₂S₃(010), with [10-1-2] along [100], in 97.7 Å² and 164 atoms; the film is strained by +1.6% and +0.4% in the plane and −0.3% along its normal", "values": {"electron_barrier_eV": 1.39, "hole_barrier_eV": 1.32, "work_of_separation_J_per_m2": 1.57, "shortest_distance_across_A": 2.38, "interface_dipole_eV": -0.68}, "standard_errors": {}, "definitions": {"electron_barrier_eV": "The substrate's conduction edge less the Fermi level.", "hole_barrier_eV": "The Fermi level less the substrate's valence edge.", "work_of_separation_J_per_m2": "The energy to part the interface into two relaxed slabs, with the film still strained.", "shortest_distance_across_A": "The shortest distance between an atom of the substrate and one of the film.", "interface_dipole_eV": "How far joining raises the film's levels against the substrate's, from where a common vacuum level puts them."}, "search": ["the learned potential PET-MAD, with D3's dispersion, relaxed 32 placings, and has a work of separation of 1.67 J/m² for this one", "As₂S₃ ends, before relaxing and in one cell of its face, in S₂, As₂S at 0.9 Å, As₂S at 2.0 Å, S₂ at 2.7 Å", "MoP ends, before relaxing and in one cell of its face, in Mo, P at 0.4 Å, Mo at 2.1 Å, P at 2.5 Å"], "other_endings": [], "bonding": "shortest distance across 2.38 Å (Mo–S, the film's atom first); contacts within 1.17 times their covalent radii and 0.7 Å of both atoms' shortest: Mo–S 8.2 per nm² at 2.38–2.50 Å, P–As 2.0 per nm² at 2.53–2.62 Å, Mo–As 5.1 per nm² at 2.63–2.74 Å", "structure": {"cell_A": [[-8.516, 0.0, 0.0], [-4.169, -11.472, 0.0], [0.0, 0.0, 43.2]], "symbols": "S S As As S S As As S S S S As As S S As As S S S S As As S S As As S S S S As As S S As As S S S S As As S S As As S S S S As As S S As As S S S S As As S S As As S S S S As As S S As As S S P Mo P Mo P Mo P Mo P Mo P Mo P Mo P Mo P Mo P Mo P Mo P Mo P Mo P Mo P Mo P Mo P Mo P Mo P Mo P Mo P Mo P Mo P Mo P Mo P Mo P Mo P Mo P Mo P Mo P Mo P Mo P Mo P Mo P Mo P Mo P Mo P Mo P Mo P Mo P Mo P Mo P Mo", "substrate_atoms": 80, "positions_from_the_learned_potential_A": [[-8.32, -1.75, 6.52], [-8.27, -6.82, 6.62], [-6.83, -0.16, 7.2], [-6.76, -8.39, 7.3], [-5.96, -4.3, 7.52], [-8.05, -10.03, 8.24], [-4.68, -2.65, 8.5], [-4.66, -5.86, 8.56], [-6.2, -1.09, 9.15], [-6.14, -7.47, 9.27], [-6.4, -3.99, 11.33], [-6.35, -10.33, 11.51], [-7.88, -5.58, 12.06], [-7.86, -8.78, 12.18], [-4.5, -1.4, 12.33], [-6.59, -7.14, 13.16], [-5.77, -3.04, 13.3], [-5.7, -11.32, 13.43], [-4.26, -4.6, 13.98], [-4.23, -9.72, 14.16], [-8.46, -1.75, 16.13], [-8.42, -6.88, 16.31], [-6.98, -0.15, 16.86], [-6.91, -8.43, 16.99], [-6.1, -4.33, 17.13], [-8.18, -10.07, 17.97], [-4.83, -2.69, 18.11], [-4.81, -5.89, 18.23], [-6.34, -1.14, 18.78], [-6.28, -7.48, 18.96], [-5.84, -4.17, 21.19], [-6.53, -10.4, 21.06], [-7.61, -5.55, 21.46], [-8.12, -8.96, 22.09], [-3.72, -1.52, 24.11], [-6.59, -7.18, 22.53], [-6.86, -3.17, 24.3], [-5.66, -11.26, 22.87], [-3.39, -4.83, 24.17], [-4.45, -9.27, 23.59], [-4.06, -1.75, 6.52], [-4.01, -6.82, 6.62], [-2.57, -0.16, 7.2], [-11.02, -8.39, 7.3], [-1.7, -4.3, 7.52], [-3.79, -10.03, 8.24], [-8.94, -2.65, 8.5], [-8.91, -5.86, 8.56], [-1.94, -1.09, 9.15], [-10.4, -7.47, 9.27], [-2.14, -3.99, 11.33], [-10.61, -10.33, 11.51], [-3.62, -5.58, 12.06], [-3.6, -8.78, 12.18], [-8.76, -1.4, 12.33], [-10.84, -7.14, 13.16], [-1.51, -3.04, 13.3], [-9.96, -11.32, 13.43], [-8.52, -4.6, 13.98], [-8.49, -9.72, 14.16], [-4.2, -1.75, 16.13], [-4.16, -6.88, 16.31], [-2.72, -0.15, 16.86], [-11.17, -8.43, 16.99], [-1.84, -4.33, 17.13], [-3.93, -10.07, 17.97], [-9.09, -2.69, 18.11], [-9.07, -5.89, 18.23], [-2.08, -1.14, 18.78], [-10.54, -7.48, 18.96], [-2.55, -3.94, 21.01], [-10.32, -10.9, 22.31], [-4.02, -5.39, 21.95], [-11.47, -8.95, 21.88], [-8.86, -1.51, 21.71], [-10.25, -7.44, 22.9], [-1.64, -2.94, 22.86], [-10.68, -11.28, 24.53], [-8.55, -4.62, 23.49], [-7.52, -9.61, 24.23], [-5.06, -6.41, 36.68], [-7.52, -6.4, 36.17], [-6.88, -8.04, 34.56], [-5.05, -6.4, 34.19], [-4.43, -8.04, 32.47], [-6.87, -8.04, 32.11], [-6.29, -6.4, 30.39], [-4.47, -8.03, 30.04], [-8.12, -8.05, 28.31], [-6.33, -6.41, 27.96], [-5.66, -7.99, 26.14], [-3.81, -9.71, 25.89], [-9.33, -4.77, 36.68], [-3.28, -4.76, 36.17], [-2.63, -6.4, 34.56], [-9.32, -4.76, 34.19], [-8.71, -6.4, 32.47], [-2.63, -6.4, 32.11], [-2.04, -4.76, 30.38], [-8.74, -6.41, 30.04], [-3.88, -6.37, 28.32], [-2.07, -4.76, 27.94], [-9.94, -6.41, 26.11], [-8.11, -8.04, 25.95], [-5.08, -3.13, 36.68], [-7.55, -3.12, 36.17], [-6.9, -4.76, 34.56], [-5.07, -3.12, 34.19], [-4.46, -4.76, 32.47], [-6.9, -4.76, 32.11], [-6.31, -3.12, 30.4], [-4.48, -4.76, 30.04], [-8.17, -4.78, 28.34], [-6.33, -3.18, 27.99], [-5.75, -4.82, 26.16], [-3.87, -6.35, 25.96], [-0.84, -1.5, 36.68], [-3.3, -1.49, 36.17], [-2.66, -3.12, 34.56], [-0.83, -1.48, 34.19], [-8.73, -3.12, 32.47], [-2.65, -3.12, 32.11], [-2.06, -1.48, 30.38], [-8.75, -3.11, 30.03], [-3.87, -3.13, 28.31], [-2.08, -1.48, 27.92], [-1.46, -3.11, 26.15], [-8.13, -4.74, 25.94], [-9.28, -11.33, 36.68], [-11.74, -11.32, 36.17], [-6.93, -1.49, 34.56], [-9.27, -11.32, 34.19], [-4.49, -1.48, 32.47], [-6.92, -1.48, 32.11], [-10.5, -11.31, 30.38], [-4.5, -1.48, 30.03], [-8.16, -1.49, 28.29], [-10.52, -11.28, 27.96], [-5.73, -1.55, 26.35], [-3.93, -3.13, 25.86], [-5.03, -9.69, 36.68], [-7.5, -9.68, 36.17], [-6.85, -11.32, 34.56], [-5.02, -9.68, 34.19], [-4.41, -11.32, 32.47], [-6.85, -11.32, 32.11], [-6.26, -9.68, 30.37], [-4.43, -11.32, 30.03], [-8.07, -11.31, 28.28], [-6.28, -9.67, 27.92], [-5.66, -11.32, 26.13], [-8.09, -1.47, 25.9], [-9.3, -8.05, 36.68], [-3.25, -8.04, 36.17], [-11.12, -9.68, 34.56], [-9.29, -8.04, 34.19], [-8.68, -9.68, 32.47], [-11.12, -9.68, 32.11], [-10.54, -8.04, 30.39], [-8.7, -9.68, 30.03], [-3.87, -9.66, 28.32], [-10.58, -8.0, 27.96], [-9.95, -9.56, 26.22], [-8.2, -11.32, 25.82]], "relaxed_positions_A": [[-8.32, -1.75, 6.52], [-8.27, -6.82, 6.62], [-6.83, -0.16, 7.2], [-6.76, -8.39, 7.3], [-5.96, -4.3, 7.52], [-8.05, -10.03, 8.24], [-4.68, -2.65, 8.5], [-4.66, -5.86, 8.56], [-6.2, -1.09, 9.15], [-6.14, -7.47, 9.27], [-6.4, -3.99, 11.33], [-6.35, -10.33, 11.51], [-7.88, -5.58, 12.06], [-7.86, -8.78, 12.18], [-4.5, -1.4, 12.33], [-6.59, -7.14, 13.16], [-5.77, -3.04, 13.3], [-5.7, -11.32, 13.43], [-4.26, -4.6, 13.98], [-4.23, -9.72, 14.16], [-8.46, -1.75, 16.13], [-8.42, -6.88, 16.31], [-6.98, -0.15, 16.86], [-6.91, -8.43, 16.99], [-6.1, -4.33, 17.13], [-8.18, -10.07, 17.97], [-4.83, -2.69, 18.11], [-4.81, -5.89, 18.23], [-6.34, -1.14, 18.78], [-6.28, -7.48, 18.96], [-5.87, -4.14, 21.18], [-6.52, -10.44, 21.08], [-7.6, -5.57, 21.42], [-8.03, -8.96, 21.99], [-3.81, -1.51, 24.1], [-6.54, -7.19, 22.47], [-6.88, -3.12, 24.28], [-5.63, -11.33, 22.9], [-3.47, -4.82, 24.15], [-4.5, -9.31, 23.61], [-4.06, -1.75, 6.52], [-4.01, -6.82, 6.62], [-2.57, -0.16, 7.2], [-11.02, -8.39, 7.3], [-1.7, -4.3, 7.52], [-3.79, -10.03, 8.24], [-8.94, -2.65, 8.5], [-8.91, -5.86, 8.56], [-1.94, -1.09, 9.15], [-10.4, -7.47, 9.27], [-2.14, -3.99, 11.33], [-10.61, -10.33, 11.51], [-3.62, -5.58, 12.06], [-3.6, -8.78, 12.18], [-8.76, -1.4, 12.33], [-10.84, -7.14, 13.16], [-1.51, -3.04, 13.3], [-9.96, -11.32, 13.43], [-8.52, -4.6, 13.98], [-8.49, -9.72, 14.16], [-4.2, -1.75, 16.13], [-4.16, -6.88, 16.31], [-2.72, -0.15, 16.86], [-11.17, -8.43, 16.99], [-1.84, -4.33, 17.13], [-3.93, -10.07, 17.97], [-9.09, -2.69, 18.11], [-9.07, -5.89, 18.23], [-2.08, -1.14, 18.78], [-10.54, -7.48, 18.96], [-2.54, -3.88, 20.99], [-10.33, -10.91, 22.3], [-4.02, -5.37, 21.87], [-11.49, -8.98, 21.86], [-8.81, -1.51, 21.75], [-10.31, -7.4, 22.75], [-1.62, -2.98, 22.88], [-10.68, -11.25, 24.55], [-8.57, -4.67, 23.49], [-7.61, -9.54, 24.24], [-5.02, -6.4, 36.7], [-7.49, -6.39, 36.2], [-6.84, -8.03, 34.58], [-5.01, -6.39, 34.21], [-4.4, -8.03, 32.5], [-6.84, -8.03, 32.13], [-6.27, -6.39, 30.41], [-4.44, -8.02, 30.06], [-8.1, -8.04, 28.34], [-6.31, -6.4, 27.99], [-5.65, -7.97, 26.17], [-3.81, -9.69, 25.88], [-9.3, -4.77, 36.7], [-3.24, -4.76, 36.2], [-2.6, -6.39, 34.58], [-9.28, -4.75, 34.21], [-8.67, -6.39, 32.5], [-2.59, -6.39, 32.13], [-2.02, -4.75, 30.39], [-8.72, -6.39, 30.07], [-3.87, -6.37, 28.34], [-2.07, -4.76, 27.94], [-9.94, -6.4, 26.12], [-8.11, -7.97, 25.97], [-5.05, -3.13, 36.7], [-7.51, -3.12, 36.2], [-6.87, -4.76, 34.58], [-5.04, -3.12, 34.21], [-4.43, -4.75, 32.5], [-6.86, -4.75, 32.13], [-6.28, -3.11, 30.4], [-4.47, -4.74, 30.06], [-8.17, -4.77, 28.35], [-6.34, -3.17, 27.99], [-5.76, -4.82, 26.17], [-3.88, -6.36, 25.96], [-0.8, -1.49, 36.7], [-3.27, -1.48, 36.2], [-2.62, -3.12, 34.58], [-0.79, -1.48, 34.21], [-8.7, -3.11, 32.5], [-2.62, -3.11, 32.13], [-2.04, -1.47, 30.39], [-8.73, -3.1, 30.05], [-3.88, -3.12, 28.31], [-2.08, -1.48, 27.94], [-1.49, -3.09, 26.14], [-8.13, -4.75, 25.95], [-9.24, -11.32, 36.7], [-11.71, -11.31, 36.2], [-6.89, -1.48, 34.58], [-9.23, -11.31, 34.21], [-4.45, -1.48, 32.5], [-6.89, -1.48, 32.13], [-10.48, -11.31, 30.39], [-4.48, -1.47, 30.05], [-8.17, -1.48, 28.32], [-10.53, -11.29, 27.96], [-5.76, -1.54, 26.34], [-3.98, -3.12, 25.85], [-5.0, -9.68, 36.7], [-7.46, -9.67, 36.2], [-6.82, -11.31, 34.58], [-4.99, -9.67, 34.21], [-4.37, -11.31, 32.5], [-6.81, -11.31, 32.13], [-6.24, -9.68, 30.39], [-4.41, -11.31, 30.05], [-8.08, -11.3, 28.29], [-6.27, -9.66, 27.93], [-5.7, -11.32, 26.15], [-8.12, -1.48, 25.93], [-9.27, -8.04, 36.7], [-3.22, -8.03, 36.2], [-11.09, -9.67, 34.58], [-9.26, -8.03, 34.21], [-8.65, -9.67, 32.5], [-11.08, -9.67, 32.13], [-10.51, -8.03, 30.41], [-8.68, -9.67, 30.05], [-3.86, -9.65, 28.34], [-10.56, -7.97, 27.99], [-9.94, -9.54, 26.26], [-8.25, -11.3, 25.82]], "largest_force_eV_per_A": 0.037}, "notes_on_the_results": {"warnings": ["The joined cell has rearranged, moving an atom of S in As₂S₃ by 2.3 Å, and another search could end elsewhere.", "The crystals have begun to react or mix, and the values include that. These atoms have lost at least half of their shortest bonds to their own crystal, and are bonded to the other: 2 S of As₂S₃ (from As to Mo), 1 As of As₂S₃ (from S to Mo) and 1 As of As₂S₃ (from S to P)."]}, "run_times": ["structure search with the learned potential PET-MAD and D3 (164 atoms): 434 s on 16 vCPUs (AMD EPYC).", "r²SCAN+rVV10 potentials and edges of a bulk crystal in our DFT code (20 atoms): 8 s on 16 vCPUs (AMD EPYC).", "HSE06 band edges of a bulk crystal in our DFT code (20 atoms): 20 s on 16 vCPUs (AMD EPYC).", "r²SCAN+rVV10 relaxation of a slab in our DFT code, 3 runs (80 to 164 atoms): 59 to 320 s each on 16 vCPUs (AMD EPYC).", "r²SCAN+rVV10 single point of a slab in our DFT code, 3 runs (80 to 164 atoms): 87 to 360 s each on 16 vCPUs (AMD EPYC, Intel Xeon)."]}